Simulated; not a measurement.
{"series": "Adsorption of the compounds SiX4 on amorphous InGaZnO₄ with 6.9 OH per nm²", "what_changes": "the ligands", "about": "These values are gathered from the members' own records, and the series may have further members that aren't given here. A pair of members is compared in the methods that have both. The methods disagree on it if two put it in opposite orders, each by more than any stated margin, and it's otherwise too close to tell if one is within that margin. Signs are counted likewise. A percentage is null where the mean size is within the margin. Agreement between methods doesn't show that they're right.", "quantities": [{"quantity": "adsorption energy, in eV", "methods_and_checks": ["Plane-wave PAW DFT, with one adsorbate in a periodic slab's cell. A learned potential proposed the poses, r²SCAN+rVV10 relaxed the best, and the other functionals took its lowest structure, which they relaxed again on metals and left as it was elsewhere, so another form may be lower in them. Each value is for the lowest structure found in which the adsorbate stays whole, counted from the clean slab and the free adsorbate, and is negative for binding. A member that reacted in every start, or in effect in its lowest structure, is missing. Reactions weren't searched for and no barrier was calculated, so a member with no remark on a lower product may be only metastable too. Members can also differ in their cell, as each one's coverage shows, and unlike surfaces in their slab's thickness and in how fully they're ended."], "members": [{"member": "SiH4", "note": "0.9 per nm²; no bond to the surface; counted from a metastable form of the clean slab; its class is unchecked against measurements", "r²SCAN+rVV10": -0.37, "rev-vdW-DF2": -0.31, "RPBE-D3": -0.33, "HSE06-D3": -0.42, "ωB97M-V": -0.4}, {"member": "SiF4", "note": "0.9 per nm²; Si bonded to the surface's O at 1.64 Å, with 2 Zn–O, 1 In–O and 1 O–H bonds of the slab opened; counted from a metastable form of the clean slab; its class is unchecked against measurements", "r²SCAN+rVV10": -1.44, "rev-vdW-DF2": -1.04, "RPBE-D3": -0.77, "HSE06-D3": -1.34, "ωB97M-V": -1.34}, {"member": "SiCl4", "note": "0.9 per nm²; Si bonded to the surface's O at 1.77 Å, hydrogen-bonded, reaching below the outermost atoms; counted from a metastable form of the clean slab; the search also met a lower product of a reaction, at -2.56 eV in r²SCAN+rVV10; its class is unchecked against measurements", "r²SCAN+rVV10": -1.26, "rev-vdW-DF2": -0.86, "RPBE-D3": -0.68, "HSE06-D3": -1.27, "ωB97M-V": -1.36}, {"member": "SiMe4", "note": "0.9 per nm²; no bond to the surface; counted from a metastable form of the clean slab; its class is unchecked against measurements", "r²SCAN+rVV10": -0.6, "rev-vdW-DF2": -0.5, "RPBE-D3": -0.64, "HSE06-D3": -0.69, "ωB97M-V": -0.6}, {"member": "Si(OEt)4", "note": "0.9 per nm²; Si bonded to the surface's O at 1.69 Å, hydrogen-bonded, with 1 Si–O bond much stretched, with 1 Ga–O bond of the slab opened; counted from a metastable form of the clean slab; its class is unchecked against measurements; its own record has a doubt", "r²SCAN+rVV10": -1.76, "rev-vdW-DF2": -1.41, "RPBE-D3": -1.41, "HSE06-D3": -1.66, "ωB97M-V": -1.84}], "agreement": {"margin": 0.05, "all methods": {"on_each_member's_sign": {"agree": 5, "disagree": 0}, "on_each_pair's_order": {"agree": 8, "disagree": 0, "too_close_to_tell": 2}}, "rev-vdW-DF2 against r²SCAN+rVV10": {"on_each_member's_sign": {"agree": 5, "disagree": 0}, "on_each_pair's_order": {"agree": 10, "disagree": 0}, "mean_difference": 0.262, "mean_absolute_difference_as_percent_of_the_mean_size": 24.1, "mean_absolute_difference_in_changes_between_members_as_percent_of_their_mean_size": 27.1}, "RPBE-D3 against r²SCAN+rVV10": {"on_each_member's_sign": {"agree": 5, "disagree": 0}, "on_each_pair's_order": {"agree": 9, "disagree": 0, "too_close_to_tell": 1}, "mean_difference": 0.32, "mean_absolute_difference_as_percent_of_the_mean_size": 30.9, "mean_absolute_difference_in_changes_between_members_as_percent_of_their_mean_size": 54.1}, "HSE06-D3 against r²SCAN+rVV10": {"on_each_member's_sign": {"agree": 5, "disagree": 0}, "on_each_pair's_order": {"agree": 10, "disagree": 0}, "mean_difference": 0.01, "mean_absolute_difference_as_percent_of_the_mean_size": 6.4, "mean_absolute_difference_in_changes_between_members_as_percent_of_their_mean_size": 14.6}, "ωB97M-V against r²SCAN+rVV10": {"on_each_member's_sign": {"agree": 5, "disagree": 0}, "on_each_pair's_order": {"agree": 9, "disagree": 0, "too_close_to_tell": 1}, "mean_difference": -0.022, "mean_absolute_difference_as_percent_of_the_mean_size": 5.7, "mean_absolute_difference_in_changes_between_members_as_percent_of_their_mean_size": 13.3}}}]}